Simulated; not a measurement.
{"material": "Pmn2₁ Cu₃AsS₄(010) on Fm-3m Cs₂TeCl₆(111)", "family": "junctions of semiconductors and insulators", "design": {"substrate": "Cs2TeCl6", "film": "Cu3AsS4", "fit": 1}, "method": "One abrupt interface between two stoichiometric slabs in vacuum, at 0 K, with the film strained to the substrate. Indices are on the axes of each space group's standard setting. Each crystal was relaxed beforehand in r²SCAN+rVV10 in VASP. The learned potential PET-MAD ranked its faces and endings, and with D3 chose the arrangement, and but for magnetic metals and some other magnets set the film's thinning and inner displacements and each slab's far face, which DFT holds as they are. r²SCAN+rVV10 in our DFT code (PAW, 480 eV, dipole correction) relaxed up to 6 Å on each side of the interface, and the same atoms of each slab alone, for up to three pairs of endings. The values are those of the pair with the highest work of separation less the cost of its two cuts, which is the potential's less what the bare slabs gain in DFT. Band edges are those of the unstrained bulk crystals in HSE06, plus any spin–orbit shift from r²SCAN in VASP, lined up by the atoms' potentials in each slab's middle, and followed to the interface along any field there.", "check_against_measurements": {"summary": "The valence offsets were compared with published measurements on 103 pairs, whatever face was measured, and the conduction offsets on 40, many of them derived from measured gaps. They were 0.91 and 0.93 eV off (root mean square). Half of the valence offsets were within 0.38 eV, but 19 missed by over 1 eV, and the worst by 3.9 eV. Sorted afterwards, those with a face that is said to be made neutral by a partly filled plane, or with a warning of a field, did no better than predicting no change, and those with a gap of over 6 eV were about 1.2 eV off. The work and the dipole are unchecked. About a fifth of the library was added after this comparison: most of its magnets, ordered alloys and semimetals, every crystal of over 24 atoms, and those with Pr, Nd or a noble gas.", "properties": {"valence offset": {"bar": "missed, with a mean error in a change of 0.92 eV, against a bar of 0.35 and 1.76 for predicting no change", "least_change_taken_as_resolved": "0.95 eV"}, "conduction offset": {"bar": "missed, with a mean error in a change of 0.70 eV, against a bar of 0.35 and 1.42 for predicting no change", "least_change_taken_as_resolved": "0.95 eV"}}}, "known_limit": "Our DFT code often warns that a k-mesh, which is shifted off Γ, lacks the crystal's symmetry. For 107 bulk crystals with that warning, the HSE06 gaps were within 0.1 eV of VASP's. Its effect on the slabs is untested.", "warnings": ["Nothing tests how far the two crystals would react in time, or whether this interface could be grown. Other faces, endings or oxygen contents can give very different values."], "substrate": {"formula": "Cs2TeCl6", "space_group": "Fm-3m", "lattice_lengths_A": [10.383, 10.383, 10.383], "face": "(111)", "cells_in_the_ending": 1, "outer_planes_before_relaxing": "CsCl₃, Te at 1.5 Å, CsCl₃ at 3.0 Å", "on_the_relaxed_bare_face": "each element's outermost atom lies at a depth of 0.0 Å for Cl, 0.1 Å for Cs and 1.4 Å for Te", "hse06_gap_eV": 3.19, "r2scan_rvv10_gap_without_spin_orbit_coupling_eV": 2.78, "spin_orbit_coupling_included": true, "bare_ionisation_energy_eV": 6.43, "bare_electron_affinity_eV": 3.24}, "film": {"formula": "Cu3AsS4", "space_group": "Pmn2_1", "lattice_lengths_A": [7.335, 6.383, 6.107], "face": "(010)", "cells_in_the_ending": 1, "outer_planes_before_relaxing": "Cu₂S₂, CuAsS₂ at 1.1 Å", "on_the_relaxed_bare_face": "each element's outermost atom lies at a depth of 0.0 Å for S, 0.6 Å for Cu and 1.0 Å for As", "note": "The lattice lengths are the unstrained crystal's, and the bare levels the strained film's.", "hse06_gap_eV": 0.97, "r2scan_rvv10_gap_without_spin_orbit_coupling_eV": 0.2, "spin_orbit_coupling_included": true, "bare_ionisation_energy_eV": 5.6, "bare_electron_affinity_eV": 4.63}, "fit": "2 cells of Cu₃AsS₄(010) on 2 of Cs₂TeCl₆(111), with [100] along [10-1], in 93.4 Å² and 200 atoms; the film is strained by +4.1% and +0.1% in the plane and −1.3% along its normal", "values": {"valence_offset_eV": 1.64, "conduction_offset_eV": -0.58, "work_of_separation_J_per_m2": 0.29, "shortest_distance_across_A": 2.79, "interface_dipole_eV": 0.8, "alignment": "straddling (type I), with the lower conduction edge in Cu₃AsS₄ and the higher valence edge in Cu₃AsS₄"}, "standard_errors": {}, "definitions": {"valence_offset_eV": "The film's valence edge less the substrate's.", "conduction_offset_eV": "The film's conduction edge less the substrate's.", "work_of_separation_J_per_m2": "The energy to part the interface into two relaxed slabs, with the film still strained.", "shortest_distance_across_A": "The shortest distance between an atom of the substrate and one of the film.", "interface_dipole_eV": "How far joining raises the film's levels against the substrate's, from where a common vacuum level puts them."}, "search": ["the learned potential PET-MAD, with D3's dispersion, relaxed 32 placings, and has a work of separation of 0.30 J/m² for this one", "Cs₂TeCl₆ ends, before relaxing and in one cell of its face, in CsCl₃, Te at 1.5 Å, CsCl₃ at 3.0 Å", "Cu₃AsS₄ ends, before relaxing and in one cell of its face, in Cu₂S₂, CuAsS₂ at 1.1 Å"], "other_endings": [], "bonding": "shortest distance across 2.79 Å (Cu–Cl, the film's atom first); contacts within 1.17 times their covalent radii and 0.7 Å of both atoms' shortest: S–Cs 4.3 per nm² at 3.51–3.56 Å, As–Cs 1.1 per nm² at 4.00 Å, Cu–Cs 1.1 per nm² at 4.03 Å", "structure": {"cell_A": [[7.342, 0.0, 0.0], [0.0, 12.716, 0.0], [0.0, 0.0, 60.48]], "symbols": "Cs Cl Cl Cl Te Cl Cl Cl Cs Cs Cl Cl Cl Te Cl Cl Cl Cs Cs Cl Cl Cl Te Cl Cl Cl Cs Cs Cl Cl Cl Te Cl Cl Cl Cs Cs Cl Cl Cl Te Cl Cl Cl Cs Cs Cl Cl Cl Te Cl Cl Cl Cs Cs Cl Cl Cl Te Cl Cl Cl Cs Cs Cl Cl Cl Te Cl Cl Cl Cs S S Cu Cu S As Cu S S Cu As S Cu Cu S S S S Cu Cu S As Cu S S Cu As S Cu Cu S S S S Cu Cu S As Cu S S Cu As S Cu Cu S S S S Cu Cu S As Cu S S Cu As S Cu Cu S S S S Cu Cu S As Cu S S Cu As S Cu Cu S S S S Cu Cu S As Cu S S Cu As S Cu Cu S S S S Cu Cu S As Cu S S Cu As S Cu Cu S S S S Cu Cu S As Cu S S Cu As S Cu Cu S S", "substrate_atoms": 72, "positions_from_the_learned_potential_A": [[0.0, 4.24, 6.92], [5.52, 1.05, 6.85], [3.67, 4.25, 6.84], [1.82, 1.06, 6.85], [0.0, 0.0, 8.29], [5.47, 5.32, 9.8], [0.0, 2.07, 9.8], [1.87, 5.32, 9.8], [3.68, 2.12, 9.86], [0.0, 0.0, 12.85], [1.87, 3.16, 12.88], [3.67, 0.04, 12.88], [5.47, 3.16, 12.88], [3.67, 2.12, 14.35], [5.47, 1.08, 15.82], [3.67, 4.2, 15.82], [1.87, 1.08, 15.82], [0.0, 4.24, 15.85], [3.67, 2.12, 18.84], [5.54, 5.28, 18.87], [0.0, 2.16, 18.87], [1.8, 5.28, 18.87], [7.34, 4.24, 20.34], [1.8, 3.2, 21.81], [0.0, 6.32, 21.81], [5.54, 3.2, 21.81], [0.0, 0.0, 21.84], [7.33, 4.32, 24.77], [5.54, 1.04, 24.88], [3.65, 4.36, 24.94], [1.73, 1.05, 24.92], [7.26, 0.13, 26.47], [5.45, 5.56, 28.16], [7.22, 2.33, 27.66], [1.76, 5.52, 27.93], [3.59, 2.25, 27.63], [3.68, 10.6, 6.92], [1.85, 7.41, 6.85], [7.34, 10.61, 6.84], [5.49, 7.42, 6.85], [3.67, 6.36, 8.29], [1.8, 11.68, 9.8], [3.67, 8.43, 9.8], [5.55, 11.68, 9.8], [0.0, 8.48, 9.86], [3.67, 6.36, 12.85], [5.54, 9.52, 12.88], [7.34, 6.4, 12.88], [1.8, 9.52, 12.88], [7.34, 8.48, 14.35], [1.8, 7.44, 15.82], [0.0, 10.56, 15.82], [5.54, 7.44, 15.82], [3.67, 10.6, 15.85], [7.34, 8.48, 18.84], [1.87, 11.64, 18.87], [3.67, 8.51, 18.87], [5.47, 11.64, 18.87], [3.67, 10.6, 20.34], [5.47, 9.56, 21.81], [3.67, 12.68, 21.81], [1.87, 9.56, 21.81], [3.67, 6.36, 21.84], [3.65, 10.67, 24.77], [1.88, 7.4, 24.89], [7.31, 10.71, 25.0], [5.43, 7.43, 24.91], [3.62, 6.48, 26.44], [1.69, 11.93, 28.2], [3.57, 8.66, 27.64], [5.41, 11.9, 27.97], [7.25, 8.59, 27.7], [5.42, 12.54, 53.64], [1.7, 12.54, 53.63], [5.38, 1.92, 52.97], [1.73, 1.92, 52.96], [7.22, 3.11, 52.77], [7.23, 11.77, 52.61], [3.56, 5.44, 52.48], [3.55, 3.09, 52.45], [7.23, 12.58, 50.5], [7.23, 2.19, 50.62], [3.56, 2.22, 50.37], [3.56, 12.64, 50.34], [5.42, 5.35, 49.43], [1.71, 5.34, 49.43], [5.42, 3.05, 49.39], [1.7, 3.05, 49.4], [5.4, 12.6, 47.32], [1.71, 12.6, 47.33], [5.39, 2.19, 47.27], [1.73, 2.19, 47.28], [7.24, 3.12, 46.31], [7.23, 11.77, 46.28], [3.56, 5.4, 46.21], [3.56, 3.08, 46.21], [7.23, 12.61, 44.21], [7.22, 2.22, 44.21], [3.56, 2.24, 44.14], [3.57, 12.66, 44.1], [5.4, 5.36, 43.14], [1.72, 5.37, 43.15], [5.39, 3.06, 43.09], [1.73, 3.06, 43.1], [5.4, 12.6, 41.03], [1.71, 12.6, 41.03], [5.39, 2.19, 40.97], [1.73, 2.19, 40.98], [7.24, 3.12, 40.01], [7.23, 11.77, 39.98], [3.56, 5.4, 39.91], [3.56, 3.08, 39.91], [7.23, 12.61, 37.91], [7.22, 2.22, 37.91], [3.56, 2.24, 37.84], [3.57, 12.66, 37.8], [5.4, 5.36, 36.84], [1.72, 5.37, 36.85], [5.39, 3.06, 36.79], [1.73, 3.06, 36.8], [5.4, 12.57, 34.71], [1.74, 12.58, 34.72], [5.4, 2.14, 34.7], [1.73, 2.16, 34.7], [7.23, 3.1, 33.76], [7.25, 11.75, 33.69], [3.54, 5.37, 33.57], [3.56, 3.05, 33.69], [7.22, 12.6, 31.6], [7.24, 2.2, 31.66], [3.57, 2.24, 31.6], [3.51, 12.65, 31.44], [5.43, 5.18, 30.71], [1.76, 5.16, 31.0], [5.37, 2.95, 30.55], [1.76, 2.99, 30.56], [5.42, 6.18, 53.64], [1.7, 6.18, 53.63], [5.38, 8.28, 52.97], [1.73, 8.28, 52.96], [7.22, 9.47, 52.77], [7.23, 5.42, 52.61], [3.56, 11.8, 52.48], [3.55, 9.45, 52.45], [7.23, 6.22, 50.5], [7.23, 8.55, 50.62], [3.56, 8.58, 50.37], [3.56, 6.29, 50.34], [5.42, 11.71, 49.43], [1.71, 11.7, 49.43], [5.42, 9.41, 49.39], [1.7, 9.41, 49.4], [5.4, 6.24, 47.32], [1.71, 6.24, 47.33], [5.39, 8.55, 47.27], [1.73, 8.55, 47.28], [7.24, 9.48, 46.31], [7.23, 5.41, 46.28], [3.56, 11.76, 46.21], [3.56, 9.44, 46.21], [7.23, 6.25, 44.21], [7.22, 8.57, 44.21], [3.56, 8.59, 44.14], [3.57, 6.3, 44.1], [5.4, 11.72, 43.14], [1.72, 11.73, 43.15], [5.39, 9.42, 43.09], [1.73, 9.42, 43.1], [5.4, 6.24, 41.03], [1.71, 6.24, 41.03], [5.39, 8.55, 40.97], [1.73, 8.55, 40.98], [7.24, 9.48, 40.01], [7.23, 5.41, 39.98], [3.56, 11.76, 39.91], [3.56, 9.44, 39.91], [7.23, 6.25, 37.91], [7.22, 8.57, 37.91], [3.56, 8.59, 37.84], [3.57, 6.3, 37.8], [5.4, 11.72, 36.84], [1.72, 11.73, 36.85], [5.39, 9.42, 36.79], [1.73, 9.42, 36.8], [5.38, 6.22, 34.71], [1.71, 6.22, 34.72], [5.39, 8.51, 34.69], [1.73, 8.51, 34.7], [7.23, 9.46, 33.79], [7.21, 5.38, 33.69], [3.58, 11.71, 33.55], [3.56, 9.39, 33.65], [7.23, 6.23, 31.58], [7.23, 8.54, 31.7], [3.55, 8.57, 31.56], [3.61, 6.27, 31.44], [5.36, 11.53, 31.02], [1.69, 11.56, 30.75], [5.38, 9.37, 30.6], [1.73, 9.34, 30.59]], "relaxed_positions_A": [[0.0, 4.24, 6.92], [5.52, 1.05, 6.85], [3.67, 4.25, 6.84], [1.82, 1.06, 6.85], [0.0, 0.0, 8.29], [5.47, 5.32, 9.8], [0.0, 2.07, 9.8], [1.87, 5.32, 9.8], [3.68, 2.12, 9.86], [0.0, 0.0, 12.85], [1.87, 3.16, 12.88], [3.67, 0.04, 12.88], [5.47, 3.16, 12.88], [3.67, 2.12, 14.35], [5.47, 1.08, 15.82], [3.67, 4.2, 15.82], [1.87, 1.08, 15.82], [0.0, 4.24, 15.85], [3.67, 2.12, 18.84], [5.54, 5.28, 18.87], [0.0, 2.16, 18.87], [1.8, 5.28, 18.87], [7.34, 4.24, 20.34], [1.8, 3.2, 21.81], [0.0, 6.32, 21.81], [5.54, 3.2, 21.81], [0.0, 0.0, 21.84], [7.31, 4.32, 24.82], [5.52, 1.06, 24.85], [3.64, 4.34, 24.89], [1.74, 1.06, 24.87], [7.27, 0.11, 26.42], [5.44, 5.52, 28.0], [7.25, 2.28, 27.67], [1.77, 5.5, 27.9], [3.59, 2.22, 27.61], [3.68, 10.6, 6.92], [1.85, 7.41, 6.85], [7.34, 10.61, 6.84], [5.49, 7.42, 6.85], [3.67, 6.36, 8.29], [1.8, 11.68, 9.8], [3.67, 8.43, 9.8], [5.55, 11.68, 9.8], [0.0, 8.48, 9.86], [3.67, 6.36, 12.85], [5.54, 9.52, 12.88], [7.34, 6.4, 12.88], [1.8, 9.52, 12.88], [7.34, 8.48, 14.35], [1.8, 7.44, 15.82], [0.0, 10.56, 15.82], [5.54, 7.44, 15.82], [3.67, 10.6, 15.85], [7.34, 8.48, 18.84], [1.87, 11.64, 18.87], [3.67, 8.51, 18.87], [5.47, 11.64, 18.87], [3.67, 10.6, 20.34], [5.47, 9.56, 21.81], [3.67, 12.68, 21.81], [1.87, 9.56, 21.81], [3.67, 6.36, 21.84], [3.63, 10.68, 24.83], [1.85, 7.42, 24.85], [7.31, 10.69, 24.95], [5.42, 7.43, 24.87], [3.62, 6.46, 26.4], [1.71, 11.88, 28.06], [3.59, 8.61, 27.65], [5.44, 11.86, 27.92], [7.27, 8.56, 27.68], [5.42, 12.51, 53.64], [1.71, 12.51, 53.64], [5.38, 1.89, 52.98], [1.73, 1.89, 52.97], [7.23, 3.08, 52.78], [7.23, 11.74, 52.62], [3.57, 5.41, 52.49], [3.56, 3.06, 52.46], [7.23, 12.55, 50.51], [7.23, 2.16, 50.62], [3.57, 2.19, 50.38], [3.56, 12.61, 50.35], [5.42, 5.32, 49.44], [1.71, 5.31, 49.44], [5.42, 3.02, 49.4], [1.7, 3.02, 49.41], [5.4, 12.57, 47.33], [1.72, 12.57, 47.34], [5.39, 2.16, 47.27], [1.73, 2.16, 47.29], [7.25, 3.09, 46.32], [7.23, 11.74, 46.29], [3.56, 5.37, 46.22], [3.56, 3.05, 46.22], [7.23, 12.58, 44.21], [7.23, 2.18, 44.22], [3.56, 2.2, 44.15], [3.58, 12.63, 44.11], [5.4, 5.33, 43.14], [1.72, 5.34, 43.16], [5.39, 3.03, 43.1], [1.73, 3.03, 43.1], [5.4, 12.57, 41.03], [1.72, 12.57, 41.04], [5.39, 2.16, 40.98], [1.73, 2.16, 40.99], [7.25, 3.09, 40.02], [7.23, 11.74, 39.99], [3.56, 5.37, 39.92], [3.56, 3.05, 39.92], [7.23, 12.58, 37.92], [7.23, 2.18, 37.92], [3.56, 2.2, 37.85], [3.58, 12.63, 37.81], [5.4, 5.33, 36.85], [1.72, 5.34, 36.86], [5.39, 3.03, 36.8], [1.73, 3.03, 36.8], [5.4, 12.55, 34.71], [1.74, 12.55, 34.72], [5.4, 2.12, 34.68], [1.73, 2.12, 34.69], [7.23, 3.1, 33.78], [7.25, 11.74, 33.67], [3.56, 5.38, 33.56], [3.56, 3.06, 33.7], [7.23, 12.63, 31.57], [7.23, 2.21, 31.67], [3.56, 2.26, 31.61], [3.53, 12.68, 31.44], [5.41, 5.17, 30.85], [1.75, 5.17, 30.96], [5.38, 2.98, 30.56], [1.75, 3.0, 30.57], [5.42, 6.15, 53.64], [1.71, 6.15, 53.64], [5.38, 8.24, 52.98], [1.73, 8.24, 52.97], [7.23, 9.44, 52.78], [7.23, 5.38, 52.62], [3.57, 11.77, 52.49], [3.56, 9.42, 52.46], [7.23, 6.19, 50.51], [7.23, 8.52, 50.62], [3.57, 8.55, 50.38], [3.56, 6.25, 50.35], [5.42, 11.68, 49.44], [1.71, 11.67, 49.44], [5.42, 9.38, 49.4], [1.7, 9.37, 49.41], [5.4, 6.21, 47.33], [1.72, 6.21, 47.34], [5.39, 8.52, 47.27], [1.73, 8.51, 47.29], [7.25, 9.44, 46.32], [7.23, 5.38, 46.29], [3.56, 11.73, 46.22], [3.56, 9.4, 46.22], [7.23, 6.22, 44.21], [7.23, 8.54, 44.22], [3.56, 8.56, 44.15], [3.58, 6.27, 44.11], [5.4, 11.69, 43.14], [1.72, 11.7, 43.16], [5.39, 9.38, 43.1], [1.73, 9.39, 43.1], [5.4, 6.21, 41.03], [1.72, 6.21, 41.04], [5.39, 8.52, 40.98], [1.73, 8.51, 40.99], [7.25, 9.44, 40.02], [7.23, 5.38, 39.99], [3.56, 11.73, 39.92], [3.56, 9.4, 39.92], [7.23, 6.22, 37.92], [7.23, 8.54, 37.92], [3.56, 8.56, 37.85], [3.58, 6.27, 37.81], [5.4, 11.69, 36.85], [1.72, 11.7, 36.86], [5.39, 9.38, 36.8], [1.73, 9.39, 36.8], [5.39, 6.2, 34.71], [1.73, 6.2, 34.72], [5.38, 8.48, 34.68], [1.75, 8.48, 34.69], [7.24, 9.46, 33.82], [7.23, 5.38, 33.67], [3.57, 11.72, 33.55], [3.56, 9.4, 33.66], [7.24, 6.27, 31.56], [7.24, 8.56, 31.71], [3.56, 8.6, 31.56], [3.59, 6.3, 31.43], [5.37, 11.55, 30.99], [1.71, 11.55, 30.83], [5.4, 9.39, 30.59], [1.72, 9.36, 30.58]], "largest_force_eV_per_A": 0.031}, "run_times": ["structure search with the learned potential PET-MAD and D3 (200 atoms): 303 s on 16 vCPUs (AMD EPYC).", "r²SCAN+rVV10 potentials and edges of a bulk crystal in our DFT code, 2 runs (9 to 16 atoms): 7 to 9 s each on 16 vCPUs (AMD EPYC).", "HSE06 band edges of a bulk crystal in our DFT code, 2 runs (9 to 16 atoms): 10 to 26 s each on 16 vCPUs (AMD EPYC, Intel Xeon).", "r²SCAN+rVV10 relaxation of a slab in our DFT code, 3 runs (72 to 200 atoms): 53 to 915 s each on 16 vCPUs (Intel Xeon).", "r²SCAN+rVV10 single point of a slab in our DFT code, 3 runs (72 to 200 atoms): 61 to 672 s each on 16 vCPUs (Intel Xeon)."]}